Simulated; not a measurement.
{"what": "One Ar atom of 15 eV hits chlorinated monoclinic HfO₂(-111), with 2.3 terminal Cl and 6.9 bridging Cl per nm², along the normal, as an ion from a plasma would", "aimed_at": "a point 0.1 Å from the middle of the widest gap between the top atoms", "series": "Other records change one of the energy, the projectile, the angle, the aim and the surface.", "method": "Born–Oppenheimer dynamics on r²SCAN forces from plane-wave PAW DFT in VASP, at a cutoff of 400 eV, with the PAW files Cl_h, Hf_sv_GW, O_GW_new and Ar_GW, the Γ point, Gaussian smearing of 0.08 eV and no dipole correction. Our script moved the atoms by velocity Verlet, with a varying time step. The slab was relaxed in r²SCAN, to forces of 0.04 eV/Å, and starts at rest, with no thermal or zero-point motion. The Ar arrives as a neutral atom with 15 eV far from the surface, and stands for an ion that has been neutralised on its way in. The atoms at the slab's back are on weak springs, with friction and a mass of at least 16 daltons, so that they take up the shock as a deep solid would. Atoms over 6.5 Å to the side of the first contact have a weaker friction, which takes up what would have spread sideways, unless the projectile has touched them or they're off their sites. Spin-polarised states are tried as atoms come loose. They're also tried every 70 steps while a bond is broken. From 168 fs on, up to 32 more trials come every four steps while a recoil of B, C, N, O, S, Se, Mo or W that has been torn from its bonds has no moment, or has come back with a high spin (when a lower one is tried), and up to 20 of them every ten steps while a bond is broken and there's no spin. A torn recoil counts as loose. If a trial's state is lower, and the atom or group that gains the moment is loose, that gets the difference back as motion, having been pulled back by too high a state. Otherwise the difference is lost. Whatever comes clear of the slab is taken out of the cell, and its energy is corrected for the rest of its way by calculating it and the slab apart. The run ends 60 fs after the last atom had 1 eV or was on its way out, or at a limit of time or steps. It goes on for up to 510 fs after the hardest collision while a halogen, or a projectile heavier than He, is driven in and most of the energy is potential, since it may then rebound. If a bond has changed, an atom other than H is over 2 Å from its place, or the slab has gained or lost an atom, it's then relaxed with its back held, which is a sudden quench.", "surface": "The slab was cut from the bulk crystal, with 3 trilayers, of which the lowest is held. Some of the top layer's O were each exchanged for two Cl, at places that were sought with the learned potential PET-MAD and ranked in r²SCAN+rVV10. Its back has the same ending, which is held too. Its Cl are crowded, as close as about 3 Å, so taking one off also releases strain. For this impact it was repeated sideways, to 2 times the area. The cell is Hf₇₂Cl₄₈O₁₂₀, over 262 Å², and 11.3 Å thick. Here only 84 atoms count as its back, and the rest are free.", "known_errors": "This is one trajectory, and no yield or mean. The first collision changes smoothly with the aim and the energy, but what leaves and what damage stays can change wholly with a shift of a few tenths of an Å, as a real surface's vibrations would bring. The surface is undamaged, where one under a plasma is soon disordered. The electrons stay in their ground state, so an ion's neutralisation energy and any heating of the electrons are left out. Along the part of its path that lies no more than 1 Å outside the slab, Lindhard and Scharff's formula puts the projectile's loss to them at 1.2 eV (8% of its energy), which is only a rough guide for so slow an atom, and ignores the slab's gap, which should lessen it. The usual cells' sizes and frictions were tested with the learned potential NEP89 and a ZBL repulsion, on 780 impacts of Ar at 25 to 75 eV on 13 surfaces, against cells of about 800 to 1,500 atoms, which for the amorphous ones were wider but no deeper. The projectile's fate was the same in 97%, and the energy that it kept differed by a mean 0.4% of the impact's. Where either cell lost an atom off its top, both lost as many in about 70%. The counts of broken bonds differed by 28% of their mean. This sort of impact hasn't been checked against measurements.", "doubts": ["Some of these results are doubtful; see the notes after them."], "depths": "Depths count down from the host's top, which is the highest atom of its own elements in the slab at rest, outside any loose molecule, and are negative above that. Bonds are judged by distance.", "first_atoms_near_the_line_of_flight_in_r²SCAN": [{"atom": "O", "depth_Å": 0.63, "off_the_line_by_Å": 0.14, "bonded_to": "3 Hf", "its_shortest_bond_Å": 2.07, "Bader_charge_e": -1.31}, {"atom": "Hf", "depth_Å": 0.15, "off_the_line_by_Å": 1.89, "bonded_to": "2 Cl and 5 O", "its_shortest_bond_Å": 1.98, "Bader_charge_e": 2.58}, {"atom": "O", "depth_Å": 2.65, "off_the_line_by_Å": 1.98, "bonded_to": "4 Hf", "its_shortest_bond_Å": 2.12, "Bader_charge_e": -1.35}, {"atom": "O", "depth_Å": 4.2, "off_the_line_by_Å": 0.31, "bonded_to": "4 Hf", "its_shortest_bond_Å": 2.13, "Bader_charge_e": -1.34}], "outcome_in_r²SCAN": "The Ar is reflected, and keeps 1.68 eV (11.2% of its energy). Nothing else leaves within 342 fs. No bond is left broken or new.", "the_trajectory_in_r²SCAN": {"fs": 342, "steps": 130, "the_projectile's_greatest_depth_Å": -0.86, "its_closest_approaches_Å": {"Cl": 2.34, "Hf": 2.13, "O": 1.97}, "what_came_clear": [{"what": "Ar", "through": "the top", "clear_after_fs": 282, "kinetic_energy_far_away_eV": 1.68, "degrees_from_the_normal": 3, "turned_by_degrees": 177, "cost_of_the_rest_of_its_way_when_taken_out_eV": 0.02}], "greatest_kinetic_energy_of_one_of_the_slab's_atoms_eV": {"O": {"in_the_trajectory": 2.55, "from_a_head-on_collision_of_two_free_atoms": 12.25}, "Hf": {"in_the_trajectory": 1.01, "from_a_head-on_collision_of_two_free_atoms": 8.97}, "Cl": {"in_the_trajectory": 0.87, "from_a_head-on_collision_of_two_free_atoms": 14.95}}, "where_the_energy_is_at_the_end_eV": {"the_motion_of_all_that_left": 1.68, "the_motion_of_all_that_stayed": 5.75, "potential_energy": 5.97, "taken_up_by_friction": 2.0, "lost_by_the_total's_error": -0.42}, "some_steps": {"columns": ["fs", "the projectile's depth, Å", "its kinetic energy, eV", "its nearest atom, Å", "the slab's kinetic energy, eV", "the potential energy, eV"], "rows": [[1.3, -4.84, 15.02, "Cl 3.71", 0.0, -0.02], [8.9, -4.19, 14.97, "Cl 3.27", 0.0, 0.04], [16.6, -3.54, 14.57, "Cl 2.91", 0.0, 0.44], [24.3, -2.91, 13.23, "Cl 2.62", 0.05, 1.74], [32.3, -2.29, 10.75, "Cl 2.41", 0.38, 3.9], [43.1, -1.59, 7.21, "O 2.25", 1.68, 6.14], [53.7, -1.08, 2.46, "O 1.97", 3.88, 8.71], [58.9, -0.94, 0.81, "O 2.08", 5.02, 9.2], [132.3, -1.61, 0.39, "Cl 2.69", 4.16, 10.48], [195.3, -2.87, 1.3, "Cl 3.09", 6.18, 7.22], [219.3, -3.48, 1.46, "Cl 3.08", 5.76, 7.34], [267.3, -4.82, 1.7, "Cl 3.69", 6.35, 6.18], [309.3, null, null, null, 6.61, 5.5]]}}, "the_hardest_collision": {"about": "The step with the greatest force on the projectile, before anything had left. Its potential energy counts from the slab at rest and the projectile far away, and is a single point in each method on r²SCAN's structures.", "fs": 53.7, "depth_Å": -1.08, "nearest_atom": "O", "distance_Å": 1.97, "r²SCAN_force_eV_per_Å": 12.6, "the_projectile's_kinetic_energy_eV": 2.46, "potential_energy_eV": {"r²SCAN": 8.71, "r²SCAN+rVV10": 8.44, "PBEsol": 7.88, "RPBE": 9.62}, "the_methods'_spread": "1.74 eV, which is 12% of the impact's energy"}, "starting_structure": {"about": "36 atoms at and beneath the first contact, relaxed in r²SCAN. All places are in Cartesian Å, with x and y from the aim, and z from the host's top. The line of flight crosses x = y = 0 at z = -0.02.", "cell": [[6.925, 11.033, 0.0], [-16.815, 11.033, 0.0], [0.0, 0.0, 25.3]], "r²SCAN_gap_on_these_k-points_eV": 3.57, "atoms": ["Cl -2.55 -0.02 2.14", "Cl 3.07 -3.69 2.15", "Cl 2.25 -0.44 1.66", "Cl -3.35 3.24 1.66", "Cl 0.25 2.17 1.45", "Cl -0.36 -2.22 1.10", "O -2.90 -2.06 0.00", "O 3.38 1.61 -0.01", "Hf 4.17 -0.24 -0.01", "Hf -1.43 3.44 -0.02", "Hf -2.10 -3.92 -0.02", "Hf -1.86 -0.32 -0.15", "O -2.23 1.62 -0.34", "O 3.36 -2.06 -0.34", "Hf 1.38 -1.65 -0.59", "Hf -4.21 2.02 -0.59", "O 0.12 0.06 -0.63", "Hf 1.47 1.67 -0.75", "O -3.96 -0.01 -1.00", "O 2.30 3.67 -1.00", "O 1.61 -3.68 -1.01", "O 2.51 -0.09 -1.42", "O -3.10 3.58 -1.42", "O -0.20 2.91 -1.53", "O -0.87 -4.46 -1.53", "O -1.84 -0.84 -2.28", "O 0.88 -1.78 -2.65", "O 1.66 1.81 -2.88", "Hf -3.52 0.05 -3.18", "Hf 2.07 -3.63 -3.19", "O -2.29 1.68 -3.35", "O 3.32 -2.00 -3.35", "Hf 2.17 -0.22 -3.51", "Hf -0.36 2.31 -3.56", "Hf -0.92 -1.65 -3.90", "O 0.14 0.27 -4.20"]}, "notes_on_the_results": {"doubts": ["The total energy rose by up to 0.42 eV (3% of the impact's energy)."]}, "run_times": ["r²SCAN relaxation in VASP, 2 runs (240 atoms): 2,219 to 4,920 s each on 32 vCPUs (AMD EPYC).", "single points of a free atom or molecule in VASP, in several spin states (r²SCAN) (1 atoms): 32 s on 16 vCPUs (AMD EPYC).", "a leg of a r²SCAN trajectory in VASP, 7 runs (241 atoms): 3,199 to 7,836 s each on 32 vCPUs (AMD EPYC, Intel Xeon).", "single points in VASP (r²SCAN, r²SCAN+rVV10, PBEsol, RPBE), 2 runs (240 to 241 atoms): 1,736 to 1,848 s each on 32 vCPUs (AMD EPYC, Intel Xeon).", "single points of a free atom or molecule in VASP, in several spin states (r²SCAN, r²SCAN+rVV10, PBEsol, RPBE) (1 atoms): 54 s on 16 vCPUs (AMD EPYC).", "r²SCAN relaxation in VASP, after an impact (240 atoms): 4,038 s on 32 vCPUs (AMD EPYC).", "r²SCAN single point in VASP, with Bader's charges by critic2 (240 atoms): 715 s on 32 vCPUs (AMD EPYC)."]}